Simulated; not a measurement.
{"material": "Pm-3m SrTiO₃(110) on Pnma Sb₂S₃(100)", "family": "junctions of semiconductors and insulators", "design": {"substrate": "Sb2S3", "film": "SrTiO3", "fit": 1}, "method": "One abrupt interface between two stoichiometric slabs in vacuum, at 0 K, with the film strained to the substrate. Indices are on the axes of each space group's standard setting. Each crystal was relaxed beforehand in r²SCAN+rVV10 in VASP. The learned potential PET-MAD ranked its faces and endings, and with D3 chose the arrangement, and but for magnetic metals and some other magnets set the film's thinning and inner displacements and each slab's far face, which DFT holds as they are. r²SCAN+rVV10 in our DFT code (PAW, 480 eV, dipole correction) relaxed up to 6 Å on each side of the interface, and the same atoms of each slab alone, for up to three pairs of endings. The values are those of the pair with the highest work of separation less the cost of its two cuts, which is the potential's less what the bare slabs gain in DFT. Band edges are those of the unstrained bulk crystals in HSE06, plus any spin–orbit shift from r²SCAN in VASP, lined up by the atoms' potentials in each slab's middle, and followed to the interface along any field there.", "check_against_measurements": {"summary": "The valence offsets were compared with published measurements on 103 pairs, whatever face was measured, and the conduction offsets on 40, many of them derived from measured gaps. They were 0.91 and 0.93 eV off (root mean square). Half of the valence offsets were within 0.38 eV, but 19 missed by over 1 eV, and the worst by 3.9 eV. Sorted afterwards, those with a face that is said to be made neutral by a partly filled plane, or with a warning of a field, did no better than predicting no change, and those with a gap of over 6 eV were about 1.2 eV off. The work and the dipole are unchecked. About a fifth of the library was added after this comparison: most of its magnets, ordered alloys and semimetals, every crystal of over 24 atoms, and those with Pr, Nd or a noble gas.", "properties": {"valence offset": {"bar": "missed, with a mean error in a change of 0.92 eV, against a bar of 0.35 and 1.76 for predicting no change", "least_change_taken_as_resolved": "0.95 eV"}, "conduction offset": {"bar": "missed, with a mean error in a change of 0.70 eV, against a bar of 0.35 and 1.42 for predicting no change", "least_change_taken_as_resolved": "0.95 eV"}}}, "warnings": ["Nothing tests how far the two crystals would react in time, or whether this interface could be grown. Other faces, endings or oxygen contents can give very different values."], "caution": "Some of these results are doubtful; see the notes after them.", "substrate": {"formula": "Sb2S3", "space_group": "Pnma", "lattice_lengths_A": [11.443, 3.839, 11.22], "face": "(100)", "cells_in_the_ending": 1, "outer_planes_before_relaxing": "S, SbS at 0.8 Å, SbS at 1.9 Å, SbS at 2.8 Å", "on_the_relaxed_bare_face": "each element's outermost atom lies at a depth of 0.0 Å for S and 0.7 Å for Sb", "hse06_gap_eV": 1.78, "r2scan_rvv10_gap_without_spin_orbit_coupling_eV": 1.47, "spin_orbit_coupling_included": true, "bare_ionisation_energy_eV": 5.78, "bare_electron_affinity_eV": 4.0}, "film": {"formula": "SrTiO3", "space_group": "Pm-3m", "lattice_lengths_A": [3.902, 3.902, 3.902], "face": "(110)", "cells_in_the_ending": 1, "outer_planes_before_relaxing": "O, SrTiO at 1.4 Å, O₂ at 2.8 Å (the cut goes through a plane of O₂, and leaves it partly filled, with O)", "on_the_relaxed_bare_face": "each element's outermost atom lies at a depth of 0.0 Å for O, 1.0 Å for Ti and 1.1 Å for Sr", "note": "The lattice lengths are the unstrained crystal's, and the bare levels the strained film's.", "hse06_gap_eV": 3.34, "r2scan_rvv10_gap_without_spin_orbit_coupling_eV": 2.27, "spin_orbit_coupling_included": true, "bare_ionisation_energy_eV": 7.18, "bare_electron_affinity_eV": 3.84}, "fit": "2 cells of SrTiO₃(110) on 1 of Sb₂S₃(100), with [001] along [010], in 43.1 Å² and 110 atoms; the film is strained by +1.7% and −1.6% in the plane and +0.1% along its normal", "values": {"valence_offset_eV": -1.16, "conduction_offset_eV": 0.39, "work_of_separation_J_per_m2": 0.55, "shortest_distance_across_A": 2.86, "interface_dipole_eV": 0.23, "alignment": "straddling (type I), with the lower conduction edge in Sb₂S₃ and the higher valence edge in Sb₂S₃"}, "standard_errors": {}, "definitions": {"valence_offset_eV": "The film's valence edge less the substrate's.", "conduction_offset_eV": "The film's conduction edge less the substrate's.", "work_of_separation_J_per_m2": "The energy to part the interface into two relaxed slabs, with the film still strained.", "shortest_distance_across_A": "The shortest distance between an atom of the substrate and one of the film.", "interface_dipole_eV": "How far joining raises the film's levels against the substrate's, from where a common vacuum level puts them."}, "search": ["the learned potential PET-MAD, with D3's dispersion, relaxed 32 placings, and has a work of separation of 0.62 J/m² for this one", "Sb₂S₃ ends, before relaxing and in one cell of its face, in S, SbS at 0.8 Å, SbS at 1.9 Å, SbS at 2.8 Å", "SrTiO₃ ends, before relaxing and in one cell of its face, in O, SrTiO at 1.4 Å, O₂ at 2.8 Å (the cut goes through a plane of O₂, and leaves it partly filled, with O)"], "other_endings": [], "bonding": "shortest distance across 2.86 Å (Ti–S, the film's atom first); contacts within 1.17 times their covalent radii and 0.7 Å of both atoms' shortest: Ti–S 2.3 per nm² at 2.86 Å, Sr–S 7.0 per nm² at 3.32–3.40 Å", "structure": {"cell_A": [[3.839, 0.0, 0.0], [0.0, 11.22, 0.0], [0.0, 0.0, 56.0]], "symbols": "S Sb S S Sb Sb S S Sb S S Sb S S Sb Sb S S Sb S S Sb S S Sb Sb S S Sb S S Sb S S Sb Sb S S Sb S O Sr Ti O O O Sr Ti O O O Sr Ti O O O Sr Ti O O O Sr Ti O O O Sr Ti O O O Sr Ti O O O Sr Ti O O O Sr Ti O O O Sr Ti O O O Sr Ti O O O Sr Ti O O O Sr Ti O O O Sr Ti O O", "substrate_atoms": 40, "positions_from_the_learned_potential_A": [[0.95, 2.08, 7.03], [2.87, 0.43, 7.72], [2.87, 4.95, 7.77], [0.96, 9.77, 8.84], [0.95, 3.83, 8.95], [2.87, 7.6, 9.7], [2.87, 1.31, 9.99], [0.95, 6.25, 10.74], [0.95, 10.8, 11.08], [2.87, 9.02, 11.75], [0.96, 3.47, 12.76], [2.88, 5.22, 13.41], [2.88, 0.68, 13.68], [0.96, 6.98, 14.53], [0.96, 1.95, 14.77], [2.88, 9.27, 15.43], [2.88, 4.24, 15.67], [0.96, 10.54, 16.52], [0.96, 6.0, 16.79], [2.88, 7.75, 17.45], [0.96, 2.14, 18.48], [2.88, 0.39, 19.13], [2.88, 4.93, 19.4], [0.96, 9.85, 20.25], [0.96, 3.66, 20.5], [2.88, 7.56, 21.15], [2.88, 1.37, 21.4], [0.96, 6.29, 22.24], [0.96, 10.83, 22.52], [2.88, 9.08, 23.17], [0.96, 3.43, 24.19], [2.88, 5.28, 24.86], [2.89, 0.7, 25.21], [0.96, 6.91, 25.94], [0.96, 2.15, 26.29], [2.88, 9.72, 26.67], [2.88, 4.16, 27.09], [0.96, 10.57, 28.03], [0.95, 6.06, 28.27], [2.87, 7.72, 28.84], [2.88, 10.5, 48.97], [0.96, 3.7, 47.87], [2.88, 0.7, 47.96], [0.96, 1.19, 48.11], [2.88, 2.58, 46.6], [2.88, 11.0, 46.41], [0.96, 0.98, 45.11], [2.88, 3.76, 45.14], [0.96, 3.87, 45.14], [2.88, 10.85, 43.75], [2.88, 2.44, 43.75], [0.96, 3.84, 42.37], [2.88, 1.03, 42.37], [0.96, 1.03, 42.37], [2.88, 2.44, 40.99], [2.88, 10.85, 40.99], [0.96, 1.03, 39.61], [2.88, 3.84, 39.61], [0.96, 3.84, 39.61], [2.88, 10.85, 38.23], [2.88, 2.44, 38.23], [0.96, 3.84, 36.85], [2.88, 1.03, 36.85], [0.96, 1.03, 36.85], [2.88, 2.43, 35.43], [2.88, 10.85, 35.53], [0.96, 0.99, 34.16], [2.88, 3.8, 34.11], [0.96, 3.92, 34.11], [2.88, 11.08, 32.89], [2.88, 2.66, 32.62], [0.96, 3.78, 31.43], [2.88, 0.83, 31.37], [0.96, 1.3, 31.2], [2.88, 10.69, 30.29], [2.88, 4.89, 48.97], [0.96, 9.31, 47.87], [2.88, 6.31, 47.96], [0.96, 6.8, 48.11], [2.88, 8.19, 46.6], [2.88, 5.39, 46.41], [0.96, 6.59, 45.11], [2.88, 9.37, 45.14], [0.96, 9.48, 45.14], [2.88, 5.24, 43.75], [2.88, 8.05, 43.75], [0.96, 9.45, 42.37], [2.88, 6.64, 42.37], [0.96, 6.64, 42.37], [2.88, 8.05, 40.99], [2.88, 5.24, 40.99], [0.96, 6.64, 39.61], [2.88, 9.45, 39.61], [0.96, 9.45, 39.61], [2.88, 5.24, 38.23], [2.88, 8.05, 38.23], [0.96, 9.45, 36.85], [2.88, 6.64, 36.85], [0.96, 6.64, 36.85], [2.88, 8.02, 35.39], [2.88, 5.24, 35.54], [0.96, 6.64, 34.12], [2.88, 9.39, 34.02], [0.96, 9.5, 34.08], [2.88, 5.44, 32.87], [2.88, 8.27, 32.53], [0.96, 9.32, 31.08], [2.88, 6.39, 31.31], [0.96, 6.72, 31.26], [2.88, 4.94, 30.27]], "relaxed_positions_A": [[0.95, 2.08, 7.03], [2.87, 0.43, 7.72], [2.87, 4.95, 7.77], [0.96, 9.77, 8.84], [0.95, 3.83, 8.95], [2.87, 7.6, 9.7], [2.87, 1.31, 9.99], [0.95, 6.25, 10.74], [0.95, 10.8, 11.08], [2.87, 9.02, 11.75], [0.96, 3.47, 12.76], [2.88, 5.22, 13.41], [2.88, 0.68, 13.68], [0.96, 6.98, 14.53], [0.96, 1.95, 14.77], [2.88, 9.27, 15.43], [2.88, 4.24, 15.67], [0.96, 10.54, 16.52], [0.96, 6.0, 16.79], [2.88, 7.75, 17.45], [0.96, 2.14, 18.48], [2.88, 0.39, 19.13], [2.88, 4.93, 19.4], [0.96, 9.85, 20.25], [0.96, 3.66, 20.5], [2.88, 7.56, 21.15], [2.88, 1.37, 21.4], [0.96, 6.29, 22.24], [0.96, 10.83, 22.52], [2.88, 9.08, 23.17], [0.96, 3.42, 24.17], [2.88, 5.27, 24.85], [2.88, 0.64, 25.18], [0.96, 6.91, 25.93], [0.96, 2.05, 26.21], [2.88, 9.55, 26.79], [2.88, 4.18, 27.07], [0.96, 10.56, 28.04], [0.96, 6.0, 28.26], [2.88, 7.74, 28.82], [2.88, 10.51, 49.01], [0.96, 3.7, 47.91], [2.88, 0.7, 48.0], [0.96, 1.19, 48.14], [2.88, 2.58, 46.64], [2.88, 11.0, 46.44], [0.96, 0.99, 45.15], [2.88, 3.76, 45.18], [0.96, 3.87, 45.18], [2.88, 10.85, 43.79], [2.88, 2.44, 43.79], [0.96, 3.84, 42.41], [2.88, 1.04, 42.41], [0.96, 1.04, 42.41], [2.88, 2.44, 41.03], [2.88, 10.85, 41.03], [0.96, 1.04, 39.64], [2.88, 3.84, 39.64], [0.96, 3.84, 39.64], [2.88, 10.85, 38.26], [2.88, 2.44, 38.26], [0.96, 3.84, 36.88], [2.88, 1.04, 36.88], [0.96, 1.04, 36.88], [2.88, 2.44, 35.47], [2.88, 10.85, 35.55], [0.96, 1.0, 34.18], [2.88, 3.8, 34.15], [0.96, 3.92, 34.14], [2.88, 11.09, 32.92], [2.88, 2.67, 32.65], [0.96, 3.81, 31.47], [2.88, 0.84, 31.4], [0.96, 1.31, 31.24], [2.88, 10.69, 30.33], [2.88, 4.9, 49.01], [0.96, 9.31, 47.91], [2.88, 6.31, 48.0], [0.96, 6.8, 48.14], [2.88, 8.19, 46.64], [2.88, 5.39, 46.44], [0.96, 6.6, 45.15], [2.88, 9.37, 45.18], [0.96, 9.48, 45.18], [2.88, 5.24, 43.79], [2.88, 8.05, 43.79], [0.96, 9.45, 42.41], [2.88, 6.65, 42.41], [0.96, 6.65, 42.41], [2.88, 8.05, 41.03], [2.88, 5.24, 41.03], [0.96, 6.65, 39.64], [2.88, 9.45, 39.64], [0.96, 9.45, 39.64], [2.88, 5.24, 38.26], [2.88, 8.05, 38.26], [0.96, 9.45, 36.88], [2.88, 6.65, 36.88], [0.96, 6.65, 36.88], [2.88, 8.03, 35.43], [2.88, 5.24, 35.56], [0.96, 6.66, 34.16], [2.88, 9.41, 34.06], [0.96, 9.49, 34.1], [2.88, 5.45, 32.89], [2.88, 8.27, 32.55], [0.96, 9.34, 31.13], [2.88, 6.42, 31.36], [0.96, 6.75, 31.27], [2.88, 4.98, 30.29]], "largest_force_eV_per_A": 0.044}, "notes_on_the_results": {"warnings": ["SrTiO₃'s bare levels, and so the dipole, are those of its partly filled plane, and may be far from a real surface's. So may the line-up, where the crystals hardly bond."]}, "run_times": ["structure search with the learned potential PET-MAD and D3 (110 atoms): 251 s on 16 vCPUs (AMD EPYC).", "r²SCAN+rVV10 potentials and edges of a bulk crystal in our DFT code, 2 runs (5 to 20 atoms): 4 to 6 s each on 16 vCPUs (AMD EPYC).", "HSE06 band edges of a bulk crystal in our DFT code, 2 runs (5 to 20 atoms): 5 to 18 s each on 16 vCPUs (AMD EPYC, Intel Xeon).", "r²SCAN+rVV10 relaxation of a slab in our DFT code, 3 runs (40 to 110 atoms): 44 to 436 s each on 16 vCPUs (AMD EPYC, Intel Xeon).", "r²SCAN+rVV10 single point of a slab in our DFT code, 3 runs (40 to 110 atoms): 43 to 112 s each on 16 vCPUs (AMD EPYC, Intel Xeon)."]}